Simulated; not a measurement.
{"property": "segregation of a dopant, solute or vacancy to a planar fault", "host": "Ru", "host_structure": "hcp", "fault": "top of the slip by 1/3[1 -1 0 0] on (0 0 0 1)", "guest": "Se on a site of Ru", "series": ["Guests on sites of Ru at the top of the slip by 1/3[1 -1 0 0] on (0 0 0 1) in hcp Ru"], "definition": "A segregation energy is that of the cell with the guest at a site, less that with it at the reference, 9.7 Å from the fault's middle. A negative one means that the fault binds the guest. The crystal has slipped by 0.56 of the vector, where its energy is highest, so a negative one lowers the barrier to slip.", "method": "r²SCAN, with plane waves and PAW, in a fixed periodic cell of 120 sites, in which the faults lie 21 Å apart and the guest 9.4 Å from its images. The learned potential PET-MAD, which knows no charge, relaxed 15 starts, with the guest or its neighbours pushed off each site. r²SCAN relaxed every atom, from each ideal site, keeping each start's symmetry, with each atomic plane's centre held sideways. The plane waves faded out smoothly about a cutoff of 450 eV, with Gaussian smearing of 0.2 eV, and energies are taken to zero width. It was relaxed on 4×4×1 k-points, and its energy is on 7×7×2. The DFT code's search for lower electronic states ran on each final structure, on the coarser mesh, and included magnetic ones. PBEsol and RPBE repeated the main sites as single points on r²SCAN's structures, at 360 and 360 eV. The structures were scaled by 0.996 for PBEsol and 1.011 for RPBE, which brings the pure host to that functional's own volume. There is no spin–orbit coupling, and no vibration or temperature. Neighbours are listed out to 3.22 Å, or to 1.22 times the nearest one's distance if that is more.", "known_errors": "These segregation energies haven't been checked against measurements. Wider or longer cells, or denser k-meshes, moved the energies of ten substitutional solutes in nonmagnetic elemental metals by 0.005 eV (5%) on average, and at most by 0.02. Larger cells weren't tried in compounds. A search with three times the starts and no symmetry changed one of 13 cases drawn at random, none of them an interstitial, by over 0.01 eV. That was Ni in TiN, by 0.06, which can leave its site in several directions. A metal's expansion is an estimate, corrected by the finer mesh's stress and a guessed stiffness, and can differ by 0.05 Å from its relaxed structure's.", "doubts": ["Some of these results are doubtful; see the notes after them."], "segregation_energy_on_the_site_nearest_the_fault's_middle_eV": {"r2SCAN": -0.875, "PBEsol": -0.83, "RPBE": -0.793}, "agreement": "The methods agree on the sign. They span 0.082, or 10% of their mean size.", "sites": [{"height_ang": -1.15, "segregation_energy_eV": {"r2SCAN": -0.875, "PBEsol": -0.83, "RPBE": -0.793}, "r2SCAN": {"without_the_guest": {"neighbours_ang": "3 Ru at 2.618, 2 Ru at 2.673, 6 Ru at 2.704, 1 Ru at 3.219", "bader_charge_e": -0.02}, "neighbours_ang": "3 Ru at 2.633, 2 Ru at 2.669, 2 Ru at 2.704, 4 Ru at 2.824", "move_off_the_site_ang": 0.07, "bader_charge_e": -0.37, "segregation_on_the_coarser_mesh_eV": -0.844}}, {"height_ang": -3.25, "segregation_energy_eV": {"r2SCAN": -0.017, "PBEsol": 0.001, "RPBE": -0.029}, "r2SCAN": {"without_the_guest": {"neighbours_ang": "3 Ru at 2.618, 3 Ru at 2.633, 6 Ru at 2.704", "bader_charge_e": 0.02}, "neighbours_ang": "1 Ru at 2.523, 2 Ru at 2.559, 2 Ru at 2.693, 2 Ru at 2.727, 2 Ru at 2.823, 1 Ru at 2.860, 2 Ru at 2.917", "move_off_the_site_ang": 0.28, "bader_charge_e": -0.3, "segregation_on_the_coarser_mesh_eV": -0.021}}, {"height_ang": -5.37, "segregation_energy_eV": {"r2SCAN": 0.038}, "r2SCAN": {"without_the_guest": {"neighbours_ang": "3 Ru at 2.633, 3 Ru at 2.654, 6 Ru at 2.704", "bader_charge_e": 0.0}, "neighbours_ang": "2 Ru at 2.651, 1 Ru at 2.663, 2 Ru at 2.693, 1 Ru at 2.704, 2 Ru at 2.736, 2 Ru at 2.755, 2 Ru at 2.772", "move_off_the_site_ang": 0.05, "bader_charge_e": -0.34, "segregation_on_the_coarser_mesh_eV": 0.064}}, {"height_ang": -7.52, "segregation_energy_eV": {"r2SCAN": -0.056}, "r2SCAN": {"without_the_guest": {"neighbours_ang": "3 Ru at 2.643, 3 Ru at 2.654, 6 Ru at 2.704", "bader_charge_e": -0.01}, "neighbours_ang": "3 Ru at 2.674, 2 Ru at 2.694, 1 Ru at 2.704, 2 Ru at 2.752, 4 Ru at 2.758", "move_off_the_site_ang": 0.01, "bader_charge_e": -0.35, "segregation_on_the_coarser_mesh_eV": -0.046}}, {"height_ang": 9.65, "role": "the reference", "stands_at_eV": 0.0, "r2SCAN": {"without_the_guest": {"neighbours_ang": "3 Ru at 2.636, 3 Ru at 2.643, 6 Ru at 2.704", "bader_charge_e": 0.0}, "neighbours_ang": "3 Ru at 2.673, 3 Ru at 2.685, 4 Ru at 2.748, 2 Ru at 2.755", "move_off_the_site_ang": 0.02, "bader_charge_e": -0.34}}], "change_in_the_fault's_energy_for_each_percent_of_those_sites_mJ_per_m2": {"about": "It's an estimate for dilute guests spread at random, with no segregation. One part sums the energies on the 6 atomic planes of Ru nearest the fault, and is uncertain by about 8.5, from the reference alone. The other is from the fault's own stress, as each per cent changes the lattice by +0.061%, taken as alike along all axes.", "r2SCAN": -42.7, "its_parts": {"from_the_sites": -43.2, "from_the_lattice": 0.6}}, "relaxation_volume_at_the_reference_from_the_cell's_pressure_r2SCAN_ang3": 2.5, "clean_fault_r2SCAN": {"energy_mJ_per_m2": 1026, "expansion_along_the_normal_ang": 0.11, "volume_for_each_site_ang3": 13.57}, "perfect_crystal_r2SCAN": {"space_group": "P6_3/mmc (194)", "unstrained_cell_to_which_the_indices_refer": {"a_ang": 2.704, "b_ang": 2.704, "c_ang": 4.263, "alpha": 90.0, "beta": 90.0, "gamma": 120.0}, "bulk_modulus_at_fixed_shape_and_sites_GPa": 338}, "structures_r2SCAN": {"about": "The atoms are those nearest the guest, in Å from it, with z along the fault's normal.", "cell_ang": [[8.113, -4.684, 0.0], [0.0, 9.368, 0.0], [0.0, 0.874, 21.427]], "at_a_height_of_-1.15_ang": ["Se 0.000 0.000 0.000", "Ru 0.000 1.529 -2.140", "Ru -1.359 -0.855 -2.088", "Ru 1.359 -0.855 -2.088", "Ru -1.359 0.025 2.297", "Ru 1.359 0.025 2.297", "Ru 1.387 2.321 0.050", "Ru -1.387 2.321 0.050", "Ru -1.367 -2.470 0.070", "Ru 1.367 -2.470 0.070", "Ru 2.824 -0.070 0.013", "Ru -2.824 -0.070 0.013", "Ru 0.000 -2.348 2.363", "Ru 0.000 2.384 2.332", "Ru 2.692 1.490 -2.081", "Ru -2.692 1.490 -2.081", "Ru 0.000 -3.184 -2.078", "Ru 0.000 -0.067 -4.202", "Ru -2.718 -2.312 2.337", "Ru 2.718 -2.312 2.337", "Ru 2.718 2.372 2.328", "Ru -2.718 2.372 2.328", "Ru 0.000 0.807 4.414", "Ru -1.352 3.833 -2.100", "Ru 0.000 4.604 -0.007", "Ru 4.056 2.266 0.010", "Ru -4.056 2.266 0.010", "Ru -2.702 -3.186 -2.099", "Ru 2.702 -3.186 -2.099", "Ru -1.350 -1.530 4.435"], "at_the_reference": ["Se 0.000 0.000 0.000", "Ru 0.000 -1.585 -2.150", "Ru 1.371 0.786 -2.156", "Ru -1.371 0.786 -2.156", "Ru 1.366 0.784 2.174", "Ru -1.366 0.784 2.174", "Ru 0.000 -1.581 2.173", "Ru 1.364 2.383 0.014", "Ru -1.364 2.383 0.014", "Ru 2.750 -0.017 0.014", "Ru -2.750 -0.017 0.014", "Ru -1.386 -2.381 0.017", "Ru 1.386 -2.381 0.017", "Ru 0.000 3.119 -2.123", "Ru -2.703 -1.565 -2.120", "Ru 2.703 -1.565 -2.120", "Ru 0.000 3.119 2.142", "Ru -2.703 -1.564 2.143", "Ru 2.703 -1.564 2.143", "Ru 0.000 -0.007 -4.249", "Ru 0.000 -0.005 4.259", "Ru -2.708 3.120 -2.126", "Ru -1.352 -3.912 -2.128", "Ru 1.352 -3.911 -2.128", "Ru 2.709 3.120 2.148", "Ru -2.709 3.120 2.148", "Ru 1.351 -3.913 2.150", "Ru 4.052 2.335 0.016", "Ru -4.052 2.335 0.016", "Ru 0.000 -4.681 0.016"]}, "notes_on_the_results": {"doubts": ["The two farthest sites differ by 0.056 eV, or 6% of the largest energy near the fault, so the reference is that uncertain."]}, "run_times": ["r²SCAN relaxation of the perfect crystal, in the DFT code (2 atoms): 19 s on 8 vCPUs (AMD EPYC).", "r²SCAN single points of the perfect crystal, in the DFT code (10 atoms): 38 s on 8 vCPUs (AMD EPYC).", "r²SCAN relaxations and single points along a slip, in the DFT code, 2 runs (10 atoms): 110 to 1,107 s each on 16 vCPUs (AMD EPYC).", "a search of a guest's sites and forms on the learned potential PET-MAD (120 atoms): 92 s on 16 vCPUs (AMD EPYC).", "r²SCAN runs of the wide cell without a guest, in the DFT code, 2 runs (120 atoms): 151 to 1,197 s each on 16 vCPUs (AMD EPYC).", "r²SCAN relaxation and single point of a guest at one site, in the DFT code, 5 runs (120 atoms): 2,153 to 3,592 s each on 16 vCPUs (AMD EPYC, Intel Xeon).", "PBEsol search for the perfect crystal's volume, in the DFT code (2 atoms): 7 s on 8 vCPUs (AMD EPYC).", "PBEsol single points on r²SCAN's structures, in the DFT code, 3 runs (120 atoms): 815 to 1,476 s each on 16 vCPUs (AMD EPYC, Intel Xeon).", "RPBE search for the perfect crystal's volume, in the DFT code (2 atoms): 9 s on 8 vCPUs (AMD EPYC).", "RPBE single points on r²SCAN's structures, in the DFT code, 3 runs (120 atoms): 755 to 814 s each on 16 vCPUs (AMD EPYC)."]}